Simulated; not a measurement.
{"formula": "Rb6HgO4", "space_group": "P6_3mc", "property": "Bader charges", "method": {"name": "r²SCAN, with Bader's analysis of the density", "program": "our DFT code", "known_error": "In our tests on over 100 crystals, our DFT code's and VASP's mean charges of an element differed by 0.01 e in the median, and by about 0.3 e at most, in perchlorates, where our DFT code's match a calculation with all the electrons."}, "notes": ["A Bader charge is not an oxidation state: in a salt it's usually smaller, and in an alloy it also counts how the atoms share the space.", "Our own script averages the atoms' charges, and gives any maximum of the density on a bond between two like atoms of a non-metal or metalloid to those atoms.", "The values leave out spin–orbit coupling.", "The remaining notes are on the crystal's structure and ground state.", "The gap in r²SCAN is typically 20 to 30% too narrow, by our tests."], "structure": {"cell": {"a": 9.154, "c": 6.929}, "sites": [["Rb", "6c", 0.1444, 0.8556, 0], ["Rb", "6c", 0.4619, 0.5381, 0.3372], ["Hg", "2b", "1/3", "2/3", 0.7271], ["O", "2b", "1/3", "2/3", 0.0549], ["O", "6c", 0.193, 0.807, 0.6138]], "relaxed_in": "r²SCAN", "starting_structure": "a guess, made by putting other elements into a known structure and scaling its cell"}, "values": {"mean_charges_e": {"Rb": 0.78, "Hg": 0.65, "O": -1.34}, "mean_basin_volumes_Å3": {"Rb": 25.4, "Hg": 20.9, "O": 18.9}}, "ground_state": {"method": "r²SCAN", "program": "our DFT code", "energy_above_hull_meV_per_atom": 49, "magnetic_order": "none"}, "run_times": {"this_property": ["Our DFT code, r²SCAN single point with Bader charges (22 atoms, 96 k-points): 76 s on 4 vCPUs (Intel Xeon)."]}}